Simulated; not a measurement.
{"series": "Ordered monolayers: R = butyl; bare Ru(0001); 5.29 molecules per nm²", "what_changes": "the head", "about": "These values are gathered from the members' own records, and the series may have further members that aren't given here. A pair of members is compared in the methods that have both. The methods disagree on it if two put it in opposite orders, each by more than any stated margin, and it's otherwise too close to tell if one is within that margin. Signs are counted likewise. A percentage is null where the mean size is within the margin. Agreement between methods doesn't show that they're right.", "quantities": [{"quantity": "the energy of the equation, per molecule, in eV", "methods_and_checks": ["Plane-wave PAW DFT in VASP 6.6.1, at 0 K with no vibrations. rev-vdW-DF2 relaxed the structures, and r²SCAN+rVV10, optB88-vdW and BEEF-vdW are single points on those. These calculations missed our marks against measured monolayers, as their changes of work function are off by 69 to 87%, mostly too negative, and their energies are unchecked. A second, harder search of 55 random layers found a packing over 0.1 eV lower for 3 of them, by up to 0.3 eV (16%). It moved their changes of work function, which depend strongly on the packing, by about 0.14 eV (12%) on average, and by up to 1.6 eV."], "members": [{"member": "R–COOH → RCOO* + ½ H₂", "rev-vdW-DF2": -1.56, "r²SCAN+rVV10": -1.74, "optB88-vdW": -1.78, "BEEF-vdW": -1.18}, {"member": "R–C≡CH → RCC* + ½ H₂", "rev-vdW-DF2": -2.73, "r²SCAN+rVV10": -2.91, "optB88-vdW": -2.63, "BEEF-vdW": -2.14}, {"member": "R–NH₂ → RNH₂*", "rev-vdW-DF2": -1.28, "r²SCAN+rVV10": -1.35, "optB88-vdW": -1.39, "BEEF-vdW": -0.85}, {"member": "R–OH → RO* + ½ H₂", "rev-vdW-DF2": -1.0, "r²SCAN+rVV10": -1.08, "optB88-vdW": -1.16, "BEEF-vdW": -0.61}, {"member": "R–SH → RS* + ½ H₂", "rev-vdW-DF2": -2.41, "r²SCAN+rVV10": -2.57, "optB88-vdW": -2.41, "BEEF-vdW": -1.98}], "agreement": {"margin": 0.1, "all methods": {"on_each_member's_sign": {"agree": 5, "disagree": 0}, "on_each_pair's_order": {"agree": 10, "disagree": 0}}, "r²SCAN+rVV10 against rev-vdW-DF2": {"on_each_member's_sign": {"agree": 5, "disagree": 0}, "on_each_pair's_order": {"agree": 10, "disagree": 0}, "mean_difference": -0.134, "mean_absolute_difference_as_percent_of_the_mean_size": 7.5, "mean_absolute_difference_in_changes_between_members_as_percent_of_their_mean_size": 7.0}, "optB88-vdW against rev-vdW-DF2": {"on_each_member's_sign": {"agree": 5, "disagree": 0}, "on_each_pair's_order": {"agree": 10, "disagree": 0}, "mean_difference": -0.078, "mean_absolute_difference_as_percent_of_the_mean_size": 6.6, "mean_absolute_difference_in_changes_between_members_as_percent_of_their_mean_size": 17.4}, "BEEF-vdW against rev-vdW-DF2": {"on_each_member's_sign": {"agree": 5, "disagree": 0}, "on_each_pair's_order": {"agree": 10, "disagree": 0}, "mean_difference": 0.444, "mean_absolute_difference_as_percent_of_the_mean_size": 24.7, "mean_absolute_difference_in_changes_between_members_as_percent_of_their_mean_size": 10.0}}}, {"quantity": "the change of work function, in eV", "methods_and_checks": ["Plane-wave PAW DFT in VASP 6.6.1, at 0 K with no vibrations. rev-vdW-DF2 relaxed the structures, and r²SCAN+rVV10, optB88-vdW and BEEF-vdW are single points on those. These calculations missed our marks against measured monolayers, as their changes of work function are off by 69 to 87%, mostly too negative, and their energies are unchecked. A second, harder search of 55 random layers found a packing over 0.1 eV lower for 3 of them, by up to 0.3 eV (16%). It moved their changes of work function, which depend strongly on the packing, by about 0.14 eV (12%) on average, and by up to 1.6 eV."], "members": [{"member": "R–COOH → RCOO* + ½ H₂", "rev-vdW-DF2": -1.86, "r²SCAN+rVV10": -1.86, "optB88-vdW": -1.8, "BEEF-vdW": -1.65}, {"member": "R–C≡CH → RCC* + ½ H₂", "rev-vdW-DF2": -1.54, "r²SCAN+rVV10": -1.53, "optB88-vdW": -1.5, "BEEF-vdW": -1.35}, {"member": "R–NH₂ → RNH₂*", "rev-vdW-DF2": -3.18, "r²SCAN+rVV10": -3.25, "optB88-vdW": -3.16, "BEEF-vdW": -3.09}, {"member": "R–OH → RO* + ½ H₂", "rev-vdW-DF2": -2.23, "r²SCAN+rVV10": -2.16, "optB88-vdW": -2.19, "BEEF-vdW": -2.04}, {"member": "R–SH → RS* + ½ H₂", "rev-vdW-DF2": -2.47, "r²SCAN+rVV10": -2.47, "optB88-vdW": -2.41, "BEEF-vdW": -2.26}], "agreement": {"margin": 0.3, "all methods": {"on_each_member's_sign": {"agree": 5, "disagree": 0}, "on_each_pair's_order": {"agree": 7, "disagree": 0, "too_close_to_tell": 3}}, "r²SCAN+rVV10 against rev-vdW-DF2": {"on_each_member's_sign": {"agree": 5, "disagree": 0}, "on_each_pair's_order": {"agree": 8, "disagree": 0, "too_close_to_tell": 2}, "mean_difference": 0.002, "mean_absolute_difference_as_percent_of_the_mean_size": 1.3, "mean_absolute_difference_in_changes_between_members_as_percent_of_their_mean_size": 7.5}, "optB88-vdW against rev-vdW-DF2": {"on_each_member's_sign": {"agree": 5, "disagree": 0}, "on_each_pair's_order": {"agree": 8, "disagree": 0, "too_close_to_tell": 2}, "mean_difference": 0.044, "mean_absolute_difference_as_percent_of_the_mean_size": 2.0, "mean_absolute_difference_in_changes_between_members_as_percent_of_their_mean_size": 2.6}, "BEEF-vdW against rev-vdW-DF2": {"on_each_member's_sign": {"agree": 5, "disagree": 0}, "on_each_pair's_order": {"agree": 8, "disagree": 0, "too_close_to_tell": 2}, "mean_difference": 0.178, "mean_absolute_difference_as_percent_of_the_mean_size": 7.9, "mean_absolute_difference_in_changes_between_members_as_percent_of_their_mean_size": 6.7}}}]}